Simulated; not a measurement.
{"formula": "Ba8CaB6N12", "space_group": "Pm-3m", "property": "surface energy and band edges", "of": {"face": "(2 1 1)", "terminations": ["2 N (out of 6 N), with Ba at 0.95 Å, BaCaB2 (out of Ba2CaB2) at 1.10 Å and Ba at 1.25 Å beneath it as cut", "Ba (out of Ba2CaB2), with 4 N (out of 6 N) at 1.06 Å and Ba4B4 at 1.61 Å beneath it as cut"]}, "method": {"name": "r²SCAN on a slab", "program": "dft"}, "notes": ["The cut isn't flat, but goes round some atoms.", "The cut breaks 15.6 Ba–N (2.77 to 2.97 Å) and 2.6 Ca–N (2.60 Å) bonds per nm², for the two new faces together.", "The slab's two sides differ, so its energy and stress are their means, and any pair of numbers is in the order of the terminations.", "The slab is bare and stoichiometric. A learned potential (PET-OMat) chose its cut.", "The remaining notes are on the crystal's structure and ground state.", "The gap in r²SCAN is typically 20 to 30% too narrow, by our tests."], "caution": "Some of these results are doubtful; see the notes after them.", "values": {"mean_surface_energy_J_per_m2": null, "ionisation_energy_eV": null, "electron_affinity_eV": null}, "structure": {"cell": {"a": 7.914}, "sites": [["Ba", "8g", 0.2613, 0.2613, 0.2613], ["Ca", "1a", 0, 0, 0], ["B", "3c", 0, 0.5, 0.5], ["B", "3d", 0.5, 0, 0], ["N", "6e", 0.3286, 0, 0], ["N", "6f", 0.1691, 0.5, 0.5]], "relaxed_in": "r²SCAN", "starting_structure": "a guess, made by putting other elements into another crystal's structure, and relaxing or resizing it with learned potentials", "slab": {"atoms": 162, "thickness_A": 19.4, "surface_cell": {"a": 11.19, "b": 13.71, "gamma": 90.0}}}, "ground_state": {"method": "r²SCAN", "program": "dft", "energy_above_hull_meV_per_atom": 3, "magnetic_order": "none"}, "notes_on_the_results": {"notes": ["Those differ slightly, which adds to the error of any difference between the runs, and can by itself fail a check.", "As cut, the slab has an electric field inside, from a polar cut or from charge that passes between its sides, and it wasn't relaxed. Another termination of this face needn't have one. Such a field tilts a slab's levels, and makes its energy depend on its thickness. So its figures are unreliable, and none is given as a value."], "on_the_method": {"known_error": "None applies, since it gives no value."}}, "run_times": {"this_property": ["The learned potential PET-OMat, first guess at the structure, which DFT may not use (27 atoms): 10 s on 4 vCPUs (AMD EPYC).", "The learned potential PET-OMat, screening and relaxations of candidate slabs, 7 runs: from 1.9 min (at most 128 atoms, 1 face) to 11 min (at most 128 atoms, 6 faces) on 16 vCPUs, summing to 33 min.", "r²SCAN single point, 22 runs: from 22 s (27 atoms, 441 k-points) to 15 min (162 atoms, 25 k-points, cell with vacuum) on 16 vCPUs (Intel Xeon), summing to 1.7 h.", "r²SCAN single point, 6 runs (27 atoms): from 18 s (24 k-points) to 32 s (32 k-points) on 4 vCPUs (Intel Xeon), summing to 2.6 min.", "r²SCAN single point, 2 runs (81 atoms, cell with vacuum): 2.2 min (9 k-points) and 8.4 min (49 k-points) on 16 vCPUs (Intel Xeon).", "r²SCAN single point with band energies (27 atoms, 3×3×3 k-mesh, bands at 1 k-point): 17 s on 4 vCPUs (Intel Xeon).", "HSE06 single point (27 atoms, 3×3×3 k-mesh): 13 s on 16 vCPUs (Intel Xeon).", "Together these used 39 vCPU-hours.", "These runs were for 9 cuts of its faces together."]}}